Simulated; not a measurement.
{"material": "Fm-3m ZrB₁₂(110) on F-43m GaSb(110)", "family": "metals on semiconductors and insulators", "design": {"substrate": "GaSb", "film": "ZrB12", "fit": 1}, "method": "One abrupt interface between two stoichiometric slabs in vacuum, at 0 K, with the film strained to the substrate. Indices are on the axes of each space group's standard setting. Each crystal was relaxed beforehand in r²SCAN+rVV10 in VASP. The learned potential PET-MAD ranked its faces and endings, and with D3 chose the arrangement, and but for magnetic metals and some other magnets set the film's thinning and inner displacements and each slab's far face, which DFT holds as they are. r²SCAN+rVV10 in our DFT code (PAW, 480 eV, dipole correction) relaxed up to 6 Å on each side of the interface, and the same atoms of each slab alone, for up to three pairs of endings. The values are those of the pair with the highest work of separation less the cost of its two cuts, which is the potential's less what the bare slabs gain in DFT. Band edges are those of the unstrained bulk crystals in HSE06, plus any spin–orbit shift from r²SCAN in VASP, lined up by the atoms' potentials in each slab's middle, and followed to the interface along any field there.", "check_against_measurements": {"summary": "The barriers were compared with published measurements on 249 pairs, whatever face was measured and with a pair's two barriers related by its measured gap, and were 0.45 eV off for electrons and 0.53 for holes (root mean square), with the largest misses on wide gaps. Their differences between two substrates under one metal beat predicting none, though for electrons only narrowly without the gaps of over 5 eV, but those between two metals on one substrate didn't: they were 0.44 eV off against 0.38, though 70% of those measured at 0.2 eV or more had the right sign. The works were compared with those of 62 pairs, mostly from liquid drops on ceramics or glass and then raised by 28% (the median by which the solid metals' calculated surface energies exceed their liquids' measured surface tensions), and were 0.76 J/m² too high on average, most of all on nitrides, SiC and diamond, and their differences were worse than predicting none (1.04 against 0.54 J/m²). The dipole is unchecked. Where two metals' barriers were calculated to differ by 0.65 eV or more, the measured difference was typically a third of that, so a ranking of metals is the calculation's, and may not hold in real contacts. The 25 electron barriers that were calculated at 0.6 eV or less, with 1.5 eV or more for holes, were 0.5 eV too low on average. About a fifth of the library was added after this comparison: most of its magnets, ordered alloys and semimetals, every crystal of over 24 atoms, and those with Pr, Nd or a noble gas. Eleven electron barriers with those metals, seven of them Cr's, were then 0.77 eV off, or 0.43 without Cr on BN, which was 2.2 eV too low. Three more were stopped unfinished.", "properties": {"electron barrier": {"bar": "missed, with an error in a change of substrate of 0.63 eV, against a bar of 0.40 and 1.31 for predicting no change", "least_change_taken_as_resolved": "0.65 eV"}, "hole barrier": {"bar": "missed, with an error in a change of substrate of 0.80 eV, against a bar of 0.40 and 1.71 for predicting no change", "least_change_taken_as_resolved": "0.8 eV"}}, "failed": {"a barrier's change between two metals on one substrate": "an error of 0.44 eV, against a bar of 0.40 and 0.38 for predicting no change", "work of separation": "an error in a change of 1.04 J/m², against a bar of 0.45 and 0.54 for predicting no change"}}, "known_limit": "Against measurements of liquid metals on crystals with a gap, this method's works of separation did worse than predicting no change. They are those of ideal, clean faces, and can be many times the measured ones, above all on diamond, SiC and nitrides. Our DFT code often warns that a k-mesh, which is shifted off Γ, lacks the crystal's symmetry. For 107 bulk crystals with that warning, the HSE06 gaps were within 0.1 eV of VASP's. Its effect on the slabs is untested.", "warnings": ["Nothing tests how far the two crystals would react in time, or whether this interface could be grown. Other faces, endings or oxygen contents can give very different values."], "caution": "Some of these results are doubtful; see the notes after them.", "substrate": {"formula": "GaSb", "space_group": "F-43m", "lattice_lengths_A": [6.11, 6.11, 6.11], "face": "(110)", "cells_in_the_ending": 1, "outer_planes_before_relaxing": "GaSb, GaSb at 2.2 Å", "on_the_relaxed_bare_face": "each element's outermost atom lies at a depth of 0.0 Å for Sb and 0.8 Å for Ga", "hse06_gap_eV": 0.61, "r2scan_rvv10_gap_without_spin_orbit_coupling_eV": 0.49, "spin_orbit_coupling_included": true, "bare_ionisation_energy_eV": 4.57, "bare_electron_affinity_eV": 3.96}, "film": {"formula": "ZrB12", "space_group": "Fm-3m", "lattice_lengths_A": [7.388, 7.388, 7.388], "face": "(110)", "cells_in_the_ending": 1, "outer_planes_before_relaxing": "ZrB₂, B₅ at 0.9 Å, B₅ at 1.7 Å, ZrB₂ at 2.6 Å", "on_the_relaxed_bare_face": "each element's outermost atom lies at a depth of 0.0 Å for B and 0.0 Å for Zr", "note": "The lattice lengths are the unstrained crystal's, and the bare levels the strained film's.", "bare_work_function_eV": 4.35}, "fit": "2 cells of ZrB₁₂(110) on 3 of GaSb(110), with [001] along [1-1-2], in 79.2 Å² and 170 atoms; the film is strained by +1.3% and +1.3% in the plane and −0.2% along its normal", "values": {"electron_barrier_eV": 0.19, "hole_barrier_eV": 0.43, "work_of_separation_J_per_m2": 1.67, "shortest_distance_across_A": 2.12, "interface_dipole_eV": 0.21}, "standard_errors": {"electron_barrier_eV": 0.2, "hole_barrier_eV": 0.2, "interface_dipole_eV": 0.2}, "definitions": {"electron_barrier_eV": "The substrate's conduction edge less the Fermi level.", "hole_barrier_eV": "The Fermi level less the substrate's valence edge.", "work_of_separation_J_per_m2": "The energy to part the interface into two relaxed slabs, with the film still strained.", "shortest_distance_across_A": "The shortest distance between an atom of the substrate and one of the film.", "interface_dipole_eV": "How far joining raises the film's levels against the substrate's, from where a common vacuum level puts them.", "standard_errors": "Rough allowances for tied endings, a field in a slab, charge in r²SCAN's bands or a semimetal's gap on the k-mesh. They aren't statistical, and leave out the method's own error."}, "search": ["the learned potential PET-MAD, with D3's dispersion, relaxed 30 placings of 3 pairs of endings, and has a work of separation of 1.84 J/m² for this one", "GaSb ends, before relaxing and in one cell of its face, in GaSb, GaSb at 2.2 Å", "ZrB₁₂ ends, before relaxing and in one cell of its face, in ZrB₂, B₅ at 0.9 Å, B₅ at 1.7 Å, ZrB₂ at 2.6 Å"], "other_endings": ["in the same DFT with ZrB₁₂ ending in B₅, B₅ at 0.9 Å, ZrB₂ at 1.8 Å, B₅ at 2.6 Å, which ranks 0.06 J/m² behind: electron barrier 0.75 eV, hole barrier −0.13 eV, dipole +0.44 eV and work of separation 1.58 J/m², with a bare work function of 5.14 eV for ZrB₁₂ and B–Ga nearest across (its joined cell's furthest atom, of B, moved 0.84 Å; less sure, for charge in r²SCAN's own bands and a negative barrier)", "in the same DFT with ZrB₁₂ ending in B₅, ZrB₂ at 0.9 Å, B₅ at 1.8 Å, B₅ at 2.6 Å, which ranks 0.44 J/m² behind: electron barrier 0.40 eV, hole barrier 0.21 eV, dipole +0.50 eV and work of separation 1.62 J/m², with a bare work function of 4.87 eV for ZrB₁₂ and B–Ga nearest across (its joined cell's furthest atom, of Ga, moved 1.50 Å; less sure, for a rearranged joined cell, a rearranged bare slab and the start of a reaction or of mixing)"], "bonding": "shortest distance across 2.12 Å (B–Ga, the film's atom first); contacts within 1.17 times their covalent radii and 0.7 Å of both atoms' shortest: B–Ga 7.6 per nm² at 2.12–2.35 Å, B–Sb 6.3 per nm² at 2.27–2.54 Å, Zr–Ga 1.3 per nm² at 2.82 Å", "structure": {"cell_A": [[4.32, 6.11, 0.0], [-8.64, 6.11, 0.0], [0.0, 0.0, 46.08]], "symbols": "Ga Sb Ga Sb Ga Sb Ga Sb Ga Sb Ga Sb Ga Sb Ga Sb Ga Sb Ga Sb Ga Sb Ga Sb Ga Sb Ga Sb Ga Sb Ga Sb Ga Sb Ga Sb Ga Sb Ga Sb Ga Sb Ga Sb Ga Sb Ga Sb Ga Sb Ga Sb Ga Sb Ga Sb Ga Sb Ga Sb Ga Sb Ga Sb Ga Sb B B B B B B B B B B Zr B B B B B B B B B B B B Zr B B B B B B B B B B B B Zr B B B B B B B B B B B B Zr B B B B B B B B B B B B Zr B B B B B B B B B B B B Zr B B B B B B B B B B B B Zr B B B B B B B B B B B B Zr B B", "substrate_atoms": 66, "positions_from_the_learned_potential_A": [[-0.01, 6.57, 7.49], [-2.17, 7.85, 6.71], [-2.16, 9.14, 9.05], [-4.32, 4.57, 9.18], [-4.32, 6.12, 11.32], [-2.16, 7.66, 11.29], [-2.16, 9.16, 13.47], [-4.32, 10.69, 13.47], [-4.32, 6.11, 15.63], [-2.16, 7.64, 15.63], [-2.16, 9.16, 17.79], [-4.32, 10.69, 17.79], [-4.32, 6.11, 19.95], [-2.16, 7.64, 19.95], [-2.16, 9.16, 22.11], [-4.32, 10.69, 22.11], [-4.31, 6.09, 24.26], [-2.18, 7.63, 24.27], [-2.16, 9.16, 26.42], [-4.3, 10.69, 26.4], [-4.29, 5.96, 28.57], [-2.26, 7.62, 28.59], [-4.33, 6.57, 7.49], [-6.49, 7.85, 6.71], [-6.48, 9.14, 9.05], [-4.32, 10.68, 9.18], [0.0, 0.01, 11.32], [-6.48, 7.66, 11.29], [-6.48, 9.16, 13.47], [0.0, 4.58, 13.47], [0.0, 0.0, 15.63], [-6.48, 7.64, 15.63], [2.16, 3.05, 17.79], [0.0, 4.58, 17.79], [0.0, 0.0, 19.95], [-6.48, 7.64, 19.95], [-6.48, 9.16, 22.11], [0.0, 4.58, 22.11], [-0.01, 0.03, 24.25], [-6.46, 7.6, 24.22], [2.07, 3.22, 26.18], [-0.07, 4.68, 26.52], [-4.27, 12.11, 28.64], [-6.49, 7.78, 28.39], [-0.01, 0.46, 7.49], [-2.17, 1.74, 6.71], [-2.16, 3.03, 9.05], [0.0, 4.57, 9.18], [0.0, 6.12, 11.32], [-2.16, 1.55, 11.29], [-2.16, 3.05, 13.47], [-4.32, 4.58, 13.47], [0.0, 6.11, 15.63], [2.16, 7.64, 15.63], [-2.16, 3.05, 17.79], [-4.32, 4.58, 17.79], [0.0, 6.11, 19.95], [2.16, 7.64, 19.95], [-2.16, 3.05, 22.11], [-4.32, 4.58, 22.11], [-0.01, 6.14, 24.27], [-2.17, 1.54, 24.3], [-2.15, 3.07, 26.48], [-4.34, 4.53, 26.39], [0.64, 3.97, 29.09], [2.15, 7.46, 28.55], [1.63, 5.07, 39.33], [-2.06, 2.05, 39.37], [-6.27, 7.96, 39.3], [-1.08, 3.44, 39.37], [-3.73, 11.55, 39.3], [2.14, 6.53, 38.7], [2.2, 3.46, 38.92], [0.42, 4.1, 38.7], [3.34, 5.07, 38.91], [-6.96, 6.56, 38.63], [-0.17, 1.76, 37.58], [0.62, 5.78, 37.97], [-5.11, 9.83, 37.8], [-6.76, 6.42, 36.91], [2.0, 3.27, 36.98], [2.03, 6.4, 36.93], [3.45, 5.32, 36.98], [0.51, 4.24, 36.93], [-6.64, 7.94, 36.07], [-2.34, 1.76, 36.1], [-8.16, 5.8, 36.07], [-0.9, 3.8, 36.1], [1.96, 4.84, 36.09], [-4.51, 9.4, 35.2], [0.51, 1.28, 35.21], [-0.89, 2.26, 35.2], [1.98, 4.83, 34.39], [-2.35, 1.76, 34.32], [-6.69, 7.92, 34.29], [-0.9, 3.83, 34.34], [-8.16, 5.85, 34.29], [1.98, 6.39, 33.51], [1.93, 3.28, 33.47], [0.5, 4.32, 33.55], [3.42, 5.37, 33.45], [-6.74, 6.4, 33.35], [-0.25, 1.87, 32.87], [0.51, 5.87, 32.7], [-5.2, 9.89, 32.7], [-6.94, 6.49, 31.62], [2.06, 3.36, 31.67], [1.94, 6.33, 31.71], [3.36, 5.18, 31.63], [0.51, 4.33, 31.8], [-6.49, 7.97, 30.78], [1.85, 7.8, 30.84], [-3.87, 11.71, 30.71], [-0.84, 3.97, 30.79], [1.86, 4.84, 30.79], [-4.48, 9.34, 30.36], [0.53, 1.23, 30.54], [-0.84, 2.29, 30.36], [-2.69, 8.12, 39.33], [-6.38, 5.11, 39.37], [-1.95, 4.91, 39.3], [-5.4, 6.5, 39.37], [0.59, 8.49, 39.3], [-2.18, 9.58, 38.7], [-2.12, 6.51, 38.92], [-3.9, 7.15, 38.7], [-0.98, 8.12, 38.91], [-2.64, 3.51, 38.63], [-4.49, 4.82, 37.58], [-3.7, 8.83, 37.97], [-0.79, 6.78, 37.8], [-2.44, 3.37, 36.91], [-2.32, 6.32, 36.98], [-2.29, 9.45, 36.93], [-0.87, 8.38, 36.98], [-3.81, 7.3, 36.93], [-2.32, 4.89, 36.07], [-6.66, 4.82, 36.1], [-3.84, 2.75, 36.07], [-5.22, 6.85, 36.1], [-2.36, 7.89, 36.09], [-0.19, 6.35, 35.2], [-3.81, 4.33, 35.21], [-5.21, 5.32, 35.2], [-2.35, 7.89, 34.39], [-6.66, 4.85, 34.28], [-2.37, 4.85, 34.29], [-5.25, 6.85, 34.29], [-3.8, 2.8, 34.29], [-2.33, 9.46, 33.5], [-2.37, 6.33, 33.49], [-3.83, 7.35, 33.52], [-0.88, 8.42, 33.5], [-2.32, 3.29, 33.38], [-4.43, 4.79, 32.71], [-3.8, 8.9, 32.67], [-0.89, 6.86, 32.68], [-2.21, 3.23, 31.63], [-2.3, 6.35, 31.7], [-2.37, 9.42, 31.72], [-0.88, 8.38, 31.71], [-3.79, 7.36, 31.75], [-2.28, 4.89, 30.78], [-6.71, 4.76, 30.81], [-3.82, 2.77, 30.82], [-5.2, 6.83, 30.96], [-2.37, 7.91, 30.84], [-0.15, 6.38, 30.38], [-3.79, 4.34, 30.21], [-5.19, 5.24, 30.31]], "relaxed_positions_A": [[-0.01, 6.57, 7.49], [-2.17, 7.85, 6.71], [-2.16, 9.14, 9.05], [-4.32, 4.57, 9.18], [-4.32, 6.12, 11.32], [-2.16, 7.66, 11.29], [-2.16, 9.16, 13.47], [-4.32, 10.69, 13.47], [-4.32, 6.11, 15.63], [-2.16, 7.64, 15.63], [-2.16, 9.16, 17.79], [-4.32, 10.69, 17.79], [-4.32, 6.11, 19.95], [-2.16, 7.64, 19.95], [-2.16, 9.16, 22.11], [-4.32, 10.69, 22.11], [-4.28, 6.06, 24.31], [-2.16, 7.63, 24.26], [-2.14, 9.14, 26.41], [-4.28, 10.65, 26.37], [-3.87, 5.62, 28.84], [-2.22, 7.58, 28.54], [-4.33, 6.57, 7.49], [-6.49, 7.85, 6.71], [-6.48, 9.14, 9.05], [-4.32, 10.68, 9.18], [0.0, 0.01, 11.32], [-6.48, 7.66, 11.29], [-6.48, 9.16, 13.47], [0.0, 4.58, 13.47], [0.0, 0.0, 15.63], [-6.48, 7.64, 15.63], [2.16, 3.05, 17.79], [0.0, 4.58, 17.79], [0.0, 0.0, 19.95], [-6.48, 7.64, 19.95], [-6.48, 9.16, 22.11], [0.0, 4.58, 22.11], [-0.02, 0.02, 24.24], [-6.45, 7.57, 24.2], [2.06, 3.25, 26.09], [-0.05, 4.72, 26.5], [-4.36, 12.0, 28.64], [-6.56, 7.78, 28.39], [-0.01, 0.46, 7.49], [-2.17, 1.74, 6.71], [-2.16, 3.03, 9.05], [0.0, 4.57, 9.18], [0.0, 6.12, 11.32], [-2.16, 1.55, 11.29], [-2.16, 3.05, 13.47], [-4.32, 4.58, 13.47], [0.0, 6.11, 15.63], [2.16, 7.64, 15.63], [-2.16, 3.05, 17.79], [-4.32, 4.58, 17.79], [0.0, 6.11, 19.95], [2.16, 7.64, 19.95], [-2.16, 3.05, 22.11], [-4.32, 4.58, 22.11], [0.0, 6.14, 24.25], [-2.16, 1.55, 24.29], [-2.12, 3.06, 26.48], [-4.32, 4.54, 26.48], [0.84, 3.96, 29.02], [2.1, 7.41, 28.52], [1.66, 4.94, 39.28], [-2.04, 1.93, 39.32], [-6.24, 7.84, 39.25], [-1.06, 3.32, 39.32], [-3.71, 11.43, 39.25], [2.17, 6.4, 38.65], [2.22, 3.34, 38.87], [0.45, 3.97, 38.65], [3.36, 4.94, 38.86], [-6.94, 6.44, 38.58], [-0.14, 1.64, 37.53], [0.64, 5.66, 37.92], [-5.09, 9.71, 37.75], [-6.74, 6.3, 36.86], [2.02, 3.14, 36.93], [2.05, 6.27, 36.88], [3.47, 5.2, 36.93], [0.53, 4.12, 36.88], [-6.62, 7.82, 36.02], [-2.32, 1.64, 36.05], [-8.13, 5.68, 36.02], [-0.87, 3.68, 36.05], [1.98, 4.71, 36.04], [-4.49, 9.28, 35.15], [0.54, 1.15, 35.16], [-0.86, 2.14, 35.16], [2.0, 4.7, 34.36], [-2.31, 1.65, 34.24], [-6.68, 7.78, 34.23], [-0.89, 3.68, 34.26], [-8.12, 5.74, 34.23], [2.0, 6.27, 33.47], [1.96, 3.16, 33.45], [0.51, 4.19, 33.5], [3.45, 5.24, 33.45], [-6.68, 6.24, 33.28], [-0.2, 1.68, 32.78], [0.53, 5.74, 32.67], [-5.18, 9.78, 32.66], [-6.69, 6.21, 31.51], [2.06, 3.22, 31.66], [1.96, 6.18, 31.67], [3.41, 5.13, 31.65], [0.55, 4.22, 31.74], [-6.49, 7.83, 30.82], [1.92, 7.68, 30.86], [-3.84, 11.63, 30.72], [-0.8, 3.86, 30.7], [1.96, 4.7, 30.75], [-4.47, 9.26, 30.34], [0.58, 1.13, 30.37], [-0.83, 2.18, 30.32], [-2.66, 8.0, 39.28], [-6.36, 4.98, 39.32], [-1.92, 4.79, 39.25], [-5.38, 6.38, 39.32], [0.61, 8.37, 39.25], [-2.15, 9.46, 38.65], [-2.1, 6.39, 38.87], [-3.88, 7.03, 38.65], [-0.96, 8.0, 38.86], [-2.62, 3.38, 38.58], [-4.47, 4.69, 37.53], [-3.68, 8.71, 37.92], [-0.77, 6.65, 37.75], [-2.42, 3.24, 36.86], [-2.3, 6.2, 36.93], [-2.27, 9.33, 36.88], [-0.85, 8.26, 36.93], [-3.79, 7.17, 36.88], [-2.3, 4.76, 36.02], [-6.64, 4.7, 36.05], [-3.81, 2.62, 36.02], [-5.2, 6.73, 36.05], [-2.34, 7.77, 36.04], [-0.16, 6.23, 35.15], [-3.78, 4.21, 35.16], [-5.18, 5.19, 35.16], [-2.33, 7.76, 34.36], [-6.64, 4.71, 34.25], [-2.36, 4.73, 34.23], [-5.22, 6.73, 34.25], [-3.79, 2.68, 34.24], [-2.32, 9.33, 33.48], [-2.35, 6.21, 33.45], [-3.8, 7.24, 33.49], [-0.87, 8.29, 33.48], [-2.33, 3.19, 33.29], [-4.48, 4.72, 32.74], [-3.79, 8.79, 32.67], [-0.86, 6.73, 32.68], [-2.32, 3.23, 31.53], [-2.25, 6.28, 31.65], [-2.36, 9.28, 31.7], [-0.89, 8.22, 31.7], [-3.74, 7.28, 31.7], [-2.22, 4.83, 30.73], [-6.74, 4.57, 30.74], [-3.83, 2.56, 30.82], [-5.1, 6.77, 30.85], [-2.32, 7.81, 30.8], [-0.13, 6.26, 30.34], [-3.77, 4.14, 30.4], [-5.22, 5.12, 30.4]], "largest_force_eV_per_A": 0.043}, "notes_on_the_results": {"warnings": ["The Fermi level has reached r²SCAN's own conduction band, whose carriers hold it back, so the barriers are less sure. The edges are read just behind the relaxed atoms.", "The joined cell has rearranged, moving an atom of Ga in GaSb by 2.3 Å, and another search could end elsewhere."]}, "run_times": ["structure search with the learned potential PET-MAD and D3 (170 atoms): 499 s on 16 vCPUs (AMD EPYC).", "r²SCAN+rVV10 potentials and edges of a bulk crystal in our DFT code (2 atoms): 4 s on 16 vCPUs (AMD EPYC).", "HSE06 band edges of a bulk crystal in our DFT code (2 atoms): 8 s on 16 vCPUs (AMD EPYC).", "r²SCAN+rVV10 relaxation of a slab in our DFT code, 8 runs (66 to 170 atoms): 65 to 1,203 s each on 16 vCPUs (AMD EPYC, Intel Xeon).", "r²SCAN+rVV10 single point of a slab in our DFT code, 7 runs (66 to 170 atoms): 58 to 450 s each on 16 vCPUs (AMD EPYC, Intel Xeon)."]}